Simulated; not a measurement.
{"material": "amorphous Ge₃₂As₁₀Te₅₈", "family": "chalcogenide glasses", "design": {"Ge": 32, "As": 10, "Sb": 0, "Si": 0, "Ga": 0, "chalcogens": {"Te": 100}}, "nominal_atomic_percent": {"Ge": 32, "As": 10, "Te": 58.0}, "method": "One small cell of this glass, which a learned potential quenched from the melt. r²SCAN-D3 in the DFT code relaxed the atoms without spin, in a cell whose volume the potential had set, and HSE06 was run on the result. A gap lies between a cell's highest filled and lowest empty levels at Γ. The gap without tail states leaves about four orbitals per hundred atoms out of each band. The formation energy is from the elements' crystals, with no correction. The quench is many orders of magnitude faster than any real melt's, and the glass has no hydrogen or pores, so a deposited film may be denser or lighter. This composition may crystallise or unmix when it is really melted. In tests r²SCAN-D3 lowered the potential's resting cells by 20 to 75 meV/atom, so the potential's structures are approximate.", "check_against_measurements": "None of these values has been checked against measurements.", "atoms_in_the_cell": {"As": 8, "Ge": 26, "Te": 47}, "shows_crystalline_order": false, "formation_energy_ev_per_atom": 0.068, "r2scan_gap_ev": 0.445, "r2scan_gap_without_tail_states_ev": 0.914, "hse06_gap_ev": 0.72, "hse06_gap_without_tail_states_ev": 1.225, "relaxation": {"converged": true, "steps": 10, "energy_change_ev": -2.563, "largest_force_left_ev_per_angstrom": 0.052}, "structure_from_the_learned_potential": {"cubic_cell_side_angstrom": 13.903, "positions_angstrom": {"As": [[2.427, 2.438, 1.603], [0.716, 9.683, 7.877], [8.528, 11.577, 12.188], [3.625, 0.125, 6.972], [7.0, 0.629, 6.981], [5.187, 0.105, 2.996], [6.143, 12.008, 4.151], [8.093, 12.956, 5.402]], "Ge": [[7.144, 11.948, 0.316], [3.25, 0.084, 4.553], [11.099, 11.827, 1.42], [9.381, 0.042, 12.565], [10.027, 5.374, 3.378], [3.553, 12.594, 1.736], [4.904, 5.401, 9.232], [4.585, 7.974, 1.273], [6.485, 4.39, 1.271], [12.134, 2.192, 1.904], [2.175, 8.106, 9.131], [10.428, 5.191, 13.382], [13.636, 5.465, 2.078], [0.93, 12.942, 9.833], [10.295, 12.419, 8.064], [3.301, 11.77, 9.858], [9.653, 1.88, 10.811], [1.32, 2.455, 8.726], [6.046, 6.799, 4.377], [13.793, 7.839, 6.453], [0.163, 4.604, 8.195], [6.375, 12.607, 8.424], [6.735, 4.938, 12.67], [11.504, 7.072, 7.031], [1.534, 7.02, 3.064], [12.755, 9.747, 9.528]], "Te": [[9.663, 3.375, 1.24], [11.5, 4.521, 7.585], [4.764, 4.613, 5.075], [9.265, 0.718, 3.717], [1.559, 2.005, 4.03], [10.212, 10.053, 13.382], [5.303, 13.262, 10.695], [11.671, 11.474, 5.994], [4.463, 5.877, 11.774], [11.436, 3.799, 11.38], [12.493, 4.201, 4.068], [7.502, 7.645, 6.376], [11.732, 0.061, 13.73], [7.436, 4.823, 8.84], [0.269, 3.528, 0.351], [8.89, 4.019, 5.436], [7.907, 10.836, 2.546], [11.955, 12.22, 10.105], [2.208, 11.692, 3.802], [4.716, 10.994, 0.048], [13.566, 10.714, 1.382], [4.343, 7.486, 7.745], [4.195, 11.394, 7.305], [4.205, 8.572, 3.905], [6.729, 2.953, 4.026], [9.958, 7.91, 5.029], [7.527, 6.713, 2.181], [3.838, 3.109, 8.393], [0.551, 11.521, 12.713], [3.944, 5.291, 1.412], [10.667, 8.225, 9.195], [7.15, 2.93, 10.913], [1.93, 8.166, 0.66], [8.246, 10.824, 8.518], [1.892, 0.122, 0.348], [0.735, 6.133, 10.246], [7.387, 0.643, 0.305], [3.437, 9.418, 10.996], [8.574, 6.743, 12.409], [0.942, 0.201, 7.263], [11.835, 13.568, 4.139], [1.031, 1.388, 11.059], [13.669, 8.968, 11.829], [11.852, 6.95, 0.859], [9.485, 1.069, 8.082], [13.563, 8.735, 4.045], [1.453, 5.755, 6.206]]}}, "structure_relaxed_by_dft": {"cubic_cell_side_angstrom": 13.903, "positions_angstrom": {"As": [[2.17, 2.554, 1.891], [0.758, 9.589, 7.834], [8.437, 11.806, 12.165], [3.683, 0.046, 7.124], [6.947, 0.273, 6.607], [5.047, 0.217, 3.018], [5.917, 11.926, 3.904], [7.986, 12.572, 5.049]], "Ge": [[6.847, 12.16, 0.138], [3.204, 0.112, 4.69], [11.084, 11.78, 1.707], [9.251, 0.269, 12.763], [10.133, 5.298, 3.285], [3.311, 12.813, 1.837], [4.973, 5.313, 9.071], [4.791, 8.379, 1.24], [6.221, 4.426, 1.337], [12.005, 2.234, 1.973], [2.256, 8.131, 9.217], [10.494, 5.261, 13.397], [13.654, 5.624, 2.111], [1.225, 13.016, 10.273], [10.181, 12.18, 7.957], [3.514, 11.775, 9.921], [10.009, 1.882, 10.854], [1.582, 2.512, 8.877], [6.204, 6.876, 4.177], [13.803, 7.747, 6.43], [0.192, 4.568, 8.291], [6.463, 12.359, 8.217], [6.86, 4.694, 12.646], [11.548, 6.995, 7.155], [1.625, 7.051, 3.152], [12.8, 9.836, 9.496]], "Te": [[9.632, 3.385, 1.123], [11.443, 4.475, 7.799], [4.873, 4.698, 4.735], [9.192, 0.257, 3.359], [1.494, 2.109, 4.414], [9.992, 10.289, 13.575], [5.64, 13.263, 10.505], [11.506, 11.647, 5.698], [4.518, 5.434, 11.663], [11.788, 3.802, 11.712], [12.542, 4.3, 4.084], [7.587, 7.457, 6.35], [11.559, 13.873, 0.034], [7.489, 4.706, 8.509], [0.097, 3.532, 0.436], [9.231, 3.743, 5.375], [7.563, 10.667, 2.146], [11.836, 12.262, 9.977], [2.074, 11.784, 3.915], [4.308, 11.438, 13.768], [13.628, 10.685, 1.429], [4.368, 7.523, 7.698], [4.159, 11.266, 7.27], [4.426, 8.738, 3.907], [6.917, 2.968, 4.038], [10.1, 7.883, 5.14], [7.528, 6.724, 1.937], [3.939, 3.12, 7.875], [0.29, 11.536, 12.725], [3.62, 5.656, 1.205], [10.808, 8.176, 9.318], [7.423, 2.879, 10.71], [2.018, 8.09, 0.7], [8.236, 10.474, 8.376], [1.467, 0.331, 0.681], [0.866, 6.135, 10.317], [7.165, 0.84, 0.465], [3.674, 9.404, 11.042], [8.581, 6.624, 12.269], [1.055, 0.13, 7.64], [11.617, 0.298, 4.838], [1.753, 1.544, 11.292], [13.705, 9.003, 11.761], [11.793, 7.039, 0.833], [9.135, 0.697, 8.048], [13.351, 8.601, 4.017], [1.414, 5.655, 6.273]]}}, "run_times": ["a learned potential's quench at 0.5 K/ps in LAMMPS, 4 melts to a run, 4 runs (400 atoms): 4,160 to 6,607 s each on 4 vCPUs (AMD EPYC, Intel Xeon).", "a learned potential's quench of 6 small cells in LAMMPS (81 atoms): 274 s on 4 vCPUs (AMD EPYC).", "r²SCAN-D3 relaxation, 6 runs (79 to 81 atoms): 197 to 594 s each on 16 vCPUs (AMD EPYC, Intel Xeon).", "r²SCAN-D3 single point, 6 runs (79 to 81 atoms): 8 to 18 s each on 16 vCPUs (AMD EPYC, Intel Xeon).", "HSE06 single point, 6 runs (79 to 81 atoms): 29 to 59 s each on 16 vCPUs (AMD EPYC)."]}